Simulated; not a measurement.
{"series": "Interstitials diffusing along the (11-22) twin boundary of TaN (WC type)", "what_changes": "the moving element", "about": "These values are gathered from the members' own records, and the series may have further members that aren't given here. A pair of members is compared in the methods that have both. The methods disagree on it if two put it in opposite orders, each by more than any stated margin, and it's otherwise too close to tell if one is within that margin. Signs are counted likewise. A percentage is null where the mean size is within the margin. Agreement between methods doesn't show that they're right.", "quantities": [{"quantity": "migration barrier in the easiest direction, in eV", "methods_and_checks": [{"for": ["H as an interstitial", "the N interstitial", "O as an interstitial, or on a site beside an interstitial N atom", "F as an interstitial, or on a site beside an interstitial N atom", "Al as an interstitial", "Cl as an interstitial", "Cu as an interstitial", "Ru as an interstitial", "the Ta interstitial"], "about": "r²SCAN forms and saddles in the DFT code, from a learned potential's search, with the other methods as single points on those structures, scaled to their own lattices. They're at 0 K, with one defect in a small periodic cell. Each migration barrier counts from the lowest state in its own cell, so a boundary that binds the mover can have a higher one than the crystal and still carry more. A migration barrier leaves out the cost of forming the defect. No antisites were sought. Too few measurements could be compared to pass or fail our migration barriers in conducting compounds. The mean error of r²SCAN was 1.56 eV for 3 loosely measured activation energies of guests in films of TiN (205% of their size, with all of ours too high). Such measurements disagree widely, and a film may have open gaps between its grains."}, {"for": ["Co as an interstitial"], "about": "r²SCAN forms and saddles in the DFT code, from a learned potential's search, with the other methods as single points on those structures, scaled to their own lattices. They're at 0 K, with one defect in a small periodic cell. Each migration barrier counts from the lowest state in its own cell, so a boundary that binds the mover can have a higher one than the crystal and still carry more. A migration barrier leaves out the cost of forming the defect. No antisites were sought. Too few measurements could be compared to pass or fail our migration barriers in conducting compounds. The mean error of r²SCAN was 1.56 eV for 3 loosely measured activation energies of guests in films of TiN (205% of their size, with all of ours too high). Such measurements disagree widely, and a film may have open gaps between its grains."}], "members": [{"member": "H as an interstitial", "r²SCAN": 0.38, "PBEsol": 0.3, "RPBE": 0.35}, {"member": "the N interstitial", "r²SCAN": 0.38, "PBEsol": 0.34, "RPBE": 0.35}, {"member": "O as an interstitial, or on a site beside an interstitial N atom", "r²SCAN": 0.49, "PBEsol": 0.4, "RPBE": 0.48}, {"member": "F as an interstitial, or on a site beside an interstitial N atom", "r²SCAN": 0.36, "PBEsol": 0.32, "RPBE": 0.35}, {"member": "Al as an interstitial", "note": "For Al as an interstitial, at the boundary: its lowest form also has Ta of the clean cell over 0.7 Å from any site, as when the guest pushes an atom aside or takes its place.", "r²SCAN": 0.81, "PBEsol": 0.67, "RPBE": 0.75}, {"member": "Cl as an interstitial", "note": "In the perfect crystal its lowest form is Cl on N and what that has displaced, which in r²SCAN is 2.86 eV under the lowest listed one with no antisite.", "r²SCAN": 0.45, "PBEsol": 0.46, "RPBE": 0.41}, {"member": "Co as an interstitial", "r²SCAN": 0.85, "PBEsol": 0.95, "RPBE": 0.89}, {"member": "Cu as an interstitial", "r²SCAN": 0.51, "PBEsol": 0.51, "RPBE": 0.45}, {"member": "Ru as an interstitial", "r²SCAN": 0.9, "PBEsol": 0.83, "RPBE": 0.83}, {"member": "the Ta interstitial", "r²SCAN": 1.52, "PBEsol": 1.63, "RPBE": 1.42}], "agreement": {"margin": 0.05, "PBEsol against r²SCAN": {"on_each_member's_sign": {"agree": 10, "disagree": 0}, "on_each_pair's_order": {"agree": 37, "disagree": 0, "too_close_to_tell": 8}, "mean_difference": -0.024, "mean_absolute_difference_as_percent_of_the_mean_size": 10.2, "mean_absolute_difference_in_changes_between_members_as_percent_of_their_mean_size": 24.2}, "RPBE against r²SCAN": {"on_each_member's_sign": {"agree": 10, "disagree": 0}, "on_each_pair's_order": {"agree": 37, "disagree": 0, "too_close_to_tell": 8}, "mean_difference": -0.037, "mean_absolute_difference_as_percent_of_the_mean_size": 6.8, "mean_absolute_difference_in_changes_between_members_as_percent_of_their_mean_size": 11.6}}}, {"quantity": "segregation energy of the lowest state, in eV (negative where it's bound)", "methods_and_checks": [{"for": ["H as an interstitial", "O as an interstitial, or on a site beside an interstitial N atom"], "about": "r²SCAN forms and saddles in the DFT code, from a learned potential's search, with the other methods as single points on those structures, scaled to their own lattices. They're at 0 K, with one defect in a small periodic cell. Each migration barrier counts from the lowest state in its own cell, so a boundary that binds the mover can have a higher one than the crystal and still carry more. A migration barrier leaves out the cost of forming the defect. No antisites were sought. Too few measurements could be compared to pass or fail our migration barriers in conducting compounds. The mean error of r²SCAN was 1.56 eV for 3 loosely measured activation energies of guests in films of TiN (205% of their size, with all of ours too high). Such measurements disagree widely, and a film may have open gaps between its grains."}, {"for": ["the N interstitial", "F as an interstitial, or on a site beside an interstitial N atom", "Al as an interstitial", "Cl as an interstitial", "Cu as an interstitial", "Ru as an interstitial", "the Ta interstitial"], "about": "r²SCAN forms and saddles in the DFT code, from a learned potential's search, with the other methods as single points on those structures, scaled to their own lattices. They're at 0 K, with one defect in a small periodic cell. Each migration barrier counts from the lowest state in its own cell, so a boundary that binds the mover can have a higher one than the crystal and still carry more. A migration barrier leaves out the cost of forming the defect. No antisites were sought. Too few measurements could be compared to pass or fail our migration barriers in conducting compounds. The mean error of r²SCAN was 1.56 eV for 3 loosely measured activation energies of guests in films of TiN (205% of their size, with all of ours too high). Such measurements disagree widely, and a film may have open gaps between its grains. The perfect crystal's energy, from which a segregation energy counts, is corrected to a cell of 432 sites, by r²SCAN's change there, in every method. "}, {"for": ["Co as an interstitial"], "about": "r²SCAN forms and saddles in the DFT code, from a learned potential's search, with the other methods as single points on those structures, scaled to their own lattices. They're at 0 K, with one defect in a small periodic cell. Each migration barrier counts from the lowest state in its own cell, so a boundary that binds the mover can have a higher one than the crystal and still carry more. A migration barrier leaves out the cost of forming the defect. No antisites were sought. Too few measurements could be compared to pass or fail our migration barriers in conducting compounds. The mean error of r²SCAN was 1.56 eV for 3 loosely measured activation energies of guests in films of TiN (205% of their size, with all of ours too high). Such measurements disagree widely, and a film may have open gaps between its grains. The perfect crystal's energy, from which a segregation energy counts, is corrected to a cell of 432 sites, by r²SCAN's change there, in every method. "}], "members": [{"member": "H as an interstitial", "r²SCAN": -1.51, "PBEsol": -1.49, "RPBE": -1.44}, {"member": "the N interstitial", "r²SCAN": -5.17, "PBEsol": -5.18, "RPBE": -4.67}, {"member": "O as an interstitial, or on a site beside an interstitial N atom", "r²SCAN": -3.87, "PBEsol": -3.89, "RPBE": -3.63}, {"member": "F as an interstitial, or on a site beside an interstitial N atom", "r²SCAN": -4.64, "PBEsol": -4.68, "RPBE": -4.51}, {"member": "Al as an interstitial", "note": "For Al as an interstitial, at the boundary: its lowest form also has Ta of the clean cell over 0.7 Å from any site, as when the guest pushes an atom aside or takes its place.", "r²SCAN": -9.44, "PBEsol": -9.3, "RPBE": -8.97}, {"member": "Cl as an interstitial", "note": "In the perfect crystal its lowest form is Cl on N and what that has displaced, which in r²SCAN is 2.86 eV under the lowest listed one with no antisite. For Cl as an interstitial, in the perfect crystal: its lowest form has an atom on another element's site, and might come apart. Such forms weren't sought systematically, so other cells may have one that was missed. In r²SCAN, at the relaxations' settings, it lies 2.86 eV under the lowest relaxed form with none, from which its barriers would be that much lower. Its routes don't pass that form, so its barriers assume equilibrium between the forms, and leaving it may take more. For Cl as an interstitial, in the perfect crystal: its lowest form also has N of the clean cell over 0.7 Å from any site, as when the guest pushes an atom aside or takes its place.", "r²SCAN": -8.99, "PBEsol": -8.84, "RPBE": -8.27}, {"member": "Co as an interstitial", "r²SCAN": -6.94, "PBEsol": -6.82, "RPBE": -6.53}, {"member": "Cu as an interstitial", "note": "For Cu as an interstitial, in the perfect crystal: its route in any direction passes a form with an atom on another element's site, and such routes weren't sought systematically.", "r²SCAN": -7.62, "PBEsol": -7.51, "RPBE": -7.26}, {"member": "Ru as an interstitial", "note": "For Ru as an interstitial, in the perfect crystal: its route in any direction passes a form with an atom on another element's site, and such routes weren't sought systematically.", "r²SCAN": -10.99, "PBEsol": -10.85, "RPBE": -10.07}, {"member": "the Ta interstitial", "r²SCAN": -11.78, "PBEsol": -11.68, "RPBE": -10.57}], "agreement": {"margin": 0.05, "PBEsol against r²SCAN": {"on_each_member's_sign": {"agree": 10, "disagree": 0}, "on_each_pair's_order": {"agree": 45, "disagree": 0}, "mean_difference": 0.071, "mean_absolute_difference_as_percent_of_the_mean_size": 1.2, "mean_absolute_difference_in_changes_between_members_as_percent_of_their_mean_size": 2.2}, "RPBE against r²SCAN": {"on_each_member's_sign": {"agree": 10, "disagree": 0}, "on_each_pair's_order": {"agree": 45, "disagree": 0}, "mean_difference": 0.503, "mean_absolute_difference_as_percent_of_the_mean_size": 7.1, "mean_absolute_difference_in_changes_between_members_as_percent_of_their_mean_size": 10.5}}}, {"quantity": "migration barrier in the easiest direction less the perfect crystal's, in eV", "methods_and_checks": [{"for": ["H as an interstitial", "the N interstitial", "O as an interstitial, or on a site beside an interstitial N atom", "F as an interstitial, or on a site beside an interstitial N atom", "Al as an interstitial", "Cl as an interstitial", "Cu as an interstitial", "Ru as an interstitial", "the Ta interstitial"], "about": "r²SCAN forms and saddles in the DFT code, from a learned potential's search, with the other methods as single points on those structures, scaled to their own lattices. They're at 0 K, with one defect in a small periodic cell. Each migration barrier counts from the lowest state in its own cell, so a boundary that binds the mover can have a higher one than the crystal and still carry more. A migration barrier leaves out the cost of forming the defect. No antisites were sought. Too few measurements could be compared to pass or fail our migration barriers in conducting compounds. The mean error of r²SCAN was 1.56 eV for 3 loosely measured activation energies of guests in films of TiN (205% of their size, with all of ours too high). Such measurements disagree widely, and a film may have open gaps between its grains."}, {"for": ["Co as an interstitial"], "about": "r²SCAN forms and saddles in the DFT code, from a learned potential's search, with the other methods as single points on those structures, scaled to their own lattices. They're at 0 K, with one defect in a small periodic cell. Each migration barrier counts from the lowest state in its own cell, so a boundary that binds the mover can have a higher one than the crystal and still carry more. A migration barrier leaves out the cost of forming the defect. No antisites were sought. Too few measurements could be compared to pass or fail our migration barriers in conducting compounds. The mean error of r²SCAN was 1.56 eV for 3 loosely measured activation energies of guests in films of TiN (205% of their size, with all of ours too high). Such measurements disagree widely, and a film may have open gaps between its grains."}], "members": [{"member": "H as an interstitial", "r²SCAN": -1.44, "PBEsol": -1.25, "RPBE": -1.3}, {"member": "the N interstitial", "r²SCAN": -2.32, "PBEsol": -1.88, "RPBE": -2.07}, {"member": "O as an interstitial, or on a site beside an interstitial N atom", "r²SCAN": -3.77, "PBEsol": -3.2, "RPBE": -3.29}, {"member": "F as an interstitial, or on a site beside an interstitial N atom", "r²SCAN": -3.49, "PBEsol": -2.95, "RPBE": -3.02}, {"member": "Al as an interstitial", "note": "For Al as an interstitial, at the boundary: its lowest form also has Ta of the clean cell over 0.7 Å from any site, as when the guest pushes an atom aside or takes its place.", "r²SCAN": -1.92, "PBEsol": -2.0, "RPBE": -1.52}, {"member": "Cl as an interstitial", "note": "In the perfect crystal its lowest form is Cl on N and what that has displaced, which in r²SCAN is 2.86 eV under the lowest listed one with no antisite. For Cl as an interstitial, in the perfect crystal: its lowest form has an atom on another element's site, and might come apart. Such forms weren't sought systematically, so other cells may have one that was missed. In r²SCAN, at the relaxations' settings, it lies 2.86 eV under the lowest relaxed form with none, from which its barriers would be that much lower. Its routes don't pass that form, so its barriers assume equilibrium between the forms, and leaving it may take more. For Cl as an interstitial, in the perfect crystal: its lowest form also has N of the clean cell over 0.7 Å from any site, as when the guest pushes an atom aside or takes its place.", "r²SCAN": -3.73, "PBEsol": -3.14, "RPBE": -3.25}, {"member": "Co as an interstitial", "r²SCAN": -3.63, "PBEsol": -3.38, "RPBE": -3.16}, {"member": "Cu as an interstitial", "note": "For Cu as an interstitial, in the perfect crystal: its route in any direction passes a form with an atom on another element's site, and such routes weren't sought systematically.", "r²SCAN": -3.81, "PBEsol": -3.69, "RPBE": -3.33}, {"member": "Ru as an interstitial", "note": "For Ru as an interstitial, in the perfect crystal: its route in any direction passes a form with an atom on another element's site, and such routes weren't sought systematically.", "r²SCAN": -1.2, "PBEsol": -1.17, "RPBE": -1.12}, {"member": "the Ta interstitial", "r²SCAN": 1.23, "PBEsol": 1.42, "RPBE": 1.12}], "agreement": {"margin": 0.05, "PBEsol against r²SCAN": {"on_each_member's_sign": {"agree": 10, "disagree": 0}, "on_each_pair's_order": {"agree": 40, "disagree": 3, "too_close_to_tell": 2}, "mean_difference": 0.284, "mean_absolute_difference_as_percent_of_the_mean_size": 11.3, "mean_absolute_difference_in_changes_between_members_as_percent_of_their_mean_size": 15.7}, "RPBE against r²SCAN": {"on_each_member's_sign": {"agree": 10, "disagree": 0}, "on_each_pair's_order": {"agree": 43, "disagree": 0, "too_close_to_tell": 2}, "mean_difference": 0.314, "mean_absolute_difference_as_percent_of_the_mean_size": 12.7, "mean_absolute_difference_in_changes_between_members_as_percent_of_their_mean_size": 13.0}}}, {"quantity": "activation energy of that mover's dilute flux in the easiest direction less the perfect crystal's, in eV (with the segregation energy counted)", "methods_and_checks": [{"for": ["H as an interstitial", "O as an interstitial, or on a site beside an interstitial N atom"], "about": "r²SCAN forms and saddles in the DFT code, from a learned potential's search, with the other methods as single points on those structures, scaled to their own lattices. They're at 0 K, with one defect in a small periodic cell. Each migration barrier counts from the lowest state in its own cell, so a boundary that binds the mover can have a higher one than the crystal and still carry more. A migration barrier leaves out the cost of forming the defect. No antisites were sought. Too few measurements could be compared to pass or fail our migration barriers in conducting compounds. The mean error of r²SCAN was 1.56 eV for 3 loosely measured activation energies of guests in films of TiN (205% of their size, with all of ours too high). Such measurements disagree widely, and a film may have open gaps between its grains."}, {"for": ["the N interstitial", "F as an interstitial, or on a site beside an interstitial N atom", "Al as an interstitial", "Cl as an interstitial", "Cu as an interstitial", "Ru as an interstitial", "the Ta interstitial"], "about": "r²SCAN forms and saddles in the DFT code, from a learned potential's search, with the other methods as single points on those structures, scaled to their own lattices. They're at 0 K, with one defect in a small periodic cell. Each migration barrier counts from the lowest state in its own cell, so a boundary that binds the mover can have a higher one than the crystal and still carry more. A migration barrier leaves out the cost of forming the defect. No antisites were sought. Too few measurements could be compared to pass or fail our migration barriers in conducting compounds. The mean error of r²SCAN was 1.56 eV for 3 loosely measured activation energies of guests in films of TiN (205% of their size, with all of ours too high). Such measurements disagree widely, and a film may have open gaps between its grains. The perfect crystal's energy, from which a segregation energy counts, is corrected to a cell of 432 sites, by r²SCAN's change there, in every method. "}, {"for": ["Co as an interstitial"], "about": "r²SCAN forms and saddles in the DFT code, from a learned potential's search, with the other methods as single points on those structures, scaled to their own lattices. They're at 0 K, with one defect in a small periodic cell. Each migration barrier counts from the lowest state in its own cell, so a boundary that binds the mover can have a higher one than the crystal and still carry more. A migration barrier leaves out the cost of forming the defect. No antisites were sought. Too few measurements could be compared to pass or fail our migration barriers in conducting compounds. The mean error of r²SCAN was 1.56 eV for 3 loosely measured activation energies of guests in films of TiN (205% of their size, with all of ours too high). Such measurements disagree widely, and a film may have open gaps between its grains. The perfect crystal's energy, from which a segregation energy counts, is corrected to a cell of 432 sites, by r²SCAN's change there, in every method. "}], "members": [{"member": "H as an interstitial", "r²SCAN": -2.95, "PBEsol": -2.74, "RPBE": -2.74}, {"member": "the N interstitial", "r²SCAN": -7.49, "PBEsol": -7.06, "RPBE": -6.74}, {"member": "O as an interstitial, or on a site beside an interstitial N atom", "r²SCAN": -7.64, "PBEsol": -7.09, "RPBE": -6.92}, {"member": "F as an interstitial, or on a site beside an interstitial N atom", "r²SCAN": -8.13, "PBEsol": -7.62, "RPBE": -7.53}, {"member": "Al as an interstitial", "note": "For Al as an interstitial, at the boundary: its lowest form also has Ta of the clean cell over 0.7 Å from any site, as when the guest pushes an atom aside or takes its place.", "r²SCAN": -11.36, "PBEsol": -11.3, "RPBE": -10.49}, {"member": "Cl as an interstitial", "note": "In the perfect crystal its lowest form is Cl on N and what that has displaced, which in r²SCAN is 2.86 eV under the lowest listed one with no antisite. For Cl as an interstitial, in the perfect crystal: its lowest form has an atom on another element's site, and might come apart. Such forms weren't sought systematically, so other cells may have one that was missed. In r²SCAN, at the relaxations' settings, it lies 2.86 eV under the lowest relaxed form with none, from which its barriers would be that much lower. Its routes don't pass that form, so its barriers assume equilibrium between the forms, and leaving it may take more. For Cl as an interstitial, in the perfect crystal: its lowest form also has N of the clean cell over 0.7 Å from any site, as when the guest pushes an atom aside or takes its place.", "r²SCAN": -12.72, "PBEsol": -11.98, "RPBE": -11.52}, {"member": "Co as an interstitial", "r²SCAN": -10.58, "PBEsol": -10.19, "RPBE": -9.68}, {"member": "Cu as an interstitial", "note": "For Cu as an interstitial, in the perfect crystal: its route in any direction passes a form with an atom on another element's site, and such routes weren't sought systematically.", "r²SCAN": -11.42, "PBEsol": -11.2, "RPBE": -10.59}, {"member": "Ru as an interstitial", "note": "For Ru as an interstitial, in the perfect crystal: its route in any direction passes a form with an atom on another element's site, and such routes weren't sought systematically.", "r²SCAN": -12.19, "PBEsol": -12.02, "RPBE": -11.19}, {"member": "the Ta interstitial", "r²SCAN": -10.55, "PBEsol": -10.26, "RPBE": -9.45}], "agreement": {"margin": 0.05, "PBEsol against r²SCAN": {"on_each_member's_sign": {"agree": 10, "disagree": 0}, "on_each_pair's_order": {"agree": 41, "disagree": 1, "too_close_to_tell": 3}, "mean_difference": 0.357, "mean_absolute_difference_as_percent_of_the_mean_size": 3.8, "mean_absolute_difference_in_changes_between_members_as_percent_of_their_mean_size": 7.4}, "RPBE against r²SCAN": {"on_each_member's_sign": {"agree": 10, "disagree": 0}, "on_each_pair's_order": {"agree": 44, "disagree": 0, "too_close_to_tell": 1}, "mean_difference": 0.818, "mean_absolute_difference_as_percent_of_the_mean_size": 8.6, "mean_absolute_difference_in_changes_between_members_as_percent_of_their_mean_size": 9.6}}}]}